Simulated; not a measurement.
{"series": "Reactions with H2O2 in the gas: protolysis, by its H–OOH, at a precursor's acac", "what_changes": "the precursor, which may be a fragment of one or the product of its earlier exchanges, and may never have been made", "about": "These values are gathered from the members' own records, and the series may have further members that aren't given here. A pair of members is compared in the methods that have both. The methods disagree on it if two put it in opposite orders, each by more than any stated margin, and it's otherwise too close to tell if one is within that margin. Signs are counted likewise. A percentage is null where the mean size is within the margin. Agreement between methods doesn't show that they're right.", "quantities": [{"quantity": "the reaction's enthalpy at 298 K, in kJ/mol", "methods_and_checks": ["Single points in def2-TZVPD in PySCF, on ωB97X-D3(BJ) structures (or in a few cases ωB97X-V's) that the learned potential OrbMol-v2 proposed, with harmonic thermal terms. Each is one reaction of free molecules in the gas, which was listed by rule, and the pair may react faster in another way. Against measurements on small molecules, ωB97M-V missed three of our five marks. Its reaction enthalpies are off by 7 kJ/mol on average (8%) in 27 cases with no transition metal, which passed, and by 20 (24%) in 14 with one, which missed. Its 16 rates of abstraction are off threefold on average, which passed. Its 12 other rates are off twentyfold, and their changes between like cases by 106%, which missed. The worst are its only two of transition metals: Ti(NMe2)4 with NH3 is ten million times too slow, for no known reason, and Fe(CO)4 with H2, which changes spin, 20,000 times too fast. Its 20 activation energies are off by 7 kJ/mol (42%), which missed. In that order CCSD(T), which lacks that Ti case, is off by 6%, 16%, elevenfold, eightfold and 21%. Four more cases have no calculated rate. Nearly all the rates are of silanes and germanes, and none is of Mo, W, Ru, Rh or Ir, nor of an exchange between centres, a silylation, an addition to an oxo or a transfer of O."], "members": [{"member": "Co(acac)2 + H2O2 → Co(acac)(OOH) + Hacac (acac is acetylacetonate, C5H7O2) (Co(acac)2 as a quartet) (Co(acac)(OOH) as a quartet)", "ωB97M-V": 102.0, "PW6B95-D3(BJ)": 100.6, "PBE0-D3(BJ)": 100.2, "r²SCAN-D4": 87.7}, {"member": "Cu(acac)2 + H2O2 → Cu(acac)(OOH) + Hacac (acac is acetylacetonate, C5H7O2)", "ωB97M-V": 77.2, "PW6B95-D3(BJ)": 75.1, "PBE0-D3(BJ)": 74.4, "r²SCAN-D4": 68.6}, {"member": "Ir(acac)(CO)2 + H2O2 → Ir(OOH)(CO)2 + Hacac (acac is acetylacetonate, C5H7O2)", "note": "Its own record has doubts.", "ωB97M-V": 103.3, "PW6B95-D3(BJ)": 100.6, "PBE0-D3(BJ)": 100.7, "r²SCAN-D4": 92.3}, {"member": "Ir(acac)(cod) + H2O2 → Ir(OOH)(cod) + Hacac (acac is acetylacetonate, C5H7O2) (cod is 1,5-cyclooctadiene, C8H12)", "note": "Its own record has doubts.", "ωB97M-V": 112.6, "PW6B95-D3(BJ)": 107.0, "PBE0-D3(BJ)": 107.0, "r²SCAN-D4": 99.5}, {"member": "MoO2(acac)2 + H2O2 → MoO2(acac)(OOH) + Hacac (acac is acetylacetonate, C5H7O2)", "ωB97M-V": 29.1, "PW6B95-D3(BJ)": 26.7, "PBE0-D3(BJ)": 21.7, "r²SCAN-D4": 16.7}, {"member": "Ni(acac)2 + H2O2 → Ni(acac)(OOH) + Hacac (acac is acetylacetonate, C5H7O2) (Ni(acac)2 as a triplet)", "note": "Its own record has doubts.", "ωB97M-V": 88.8, "PW6B95-D3(BJ)": 80.7, "PBE0-D3(BJ)": 87.9, "r²SCAN-D4": 62.7}, {"member": "Pt(acac)2 + H2O2 → Pt(acac)(OOH) + Hacac (acac is acetylacetonate, C5H7O2)", "note": "Its own record has doubts.", "ωB97M-V": 127.7, "PW6B95-D3(BJ)": 125.5, "PBE0-D3(BJ)": 129.0, "r²SCAN-D4": 124.7}, {"member": "Rh(acac)(cod) + H2O2 → Rh(OOH)(cod) + Hacac (acac is acetylacetonate, C5H7O2) (cod is 1,5-cyclooctadiene, C8H12)", "note": "Its own record has doubts.", "ωB97M-V": 99.1, "PW6B95-D3(BJ)": 93.4, "PBE0-D3(BJ)": 91.3, "r²SCAN-D4": 85.0}, {"member": "Ru(acac)2(CO)2 + H2O2 → Ru(acac)(OOH)(CO)2 + Hacac (acac is acetylacetonate, C5H7O2)", "note": "Its own record has doubts.", "ωB97M-V": 89.3, "PW6B95-D3(BJ)": 82.2, "PBE0-D3(BJ)": 81.9, "r²SCAN-D4": 75.4}], "agreement": {"margin": 4.0, "all methods": {"on_each_member's_sign": {"agree": 9, "disagree": 0}, "on_each_pair's_order": {"agree": 31, "disagree": 2, "too_close_to_tell": 3}}, "PW6B95-D3(BJ) against ωB97M-V": {"on_each_member's_sign": {"agree": 9, "disagree": 0}, "on_each_pair's_order": {"agree": 33, "disagree": 0, "too_close_to_tell": 3}, "mean_difference": -4.14, "mean_absolute_difference_as_percent_of_the_mean_size": 4.5, "mean_absolute_difference_in_changes_between_members_as_percent_of_their_mean_size": 9.6}, "PBE0-D3(BJ) against ωB97M-V": {"on_each_member's_sign": {"agree": 9, "disagree": 0}, "on_each_pair's_order": {"agree": 32, "disagree": 0, "too_close_to_tell": 4}, "mean_difference": -3.89, "mean_absolute_difference_as_percent_of_the_mean_size": 4.5, "mean_absolute_difference_in_changes_between_members_as_percent_of_their_mean_size": 12.9}, "r²SCAN-D4 against ωB97M-V": {"on_each_member's_sign": {"agree": 9, "disagree": 0}, "on_each_pair's_order": {"agree": 32, "disagree": 1, "too_close_to_tell": 3}, "mean_difference": -12.9, "mean_absolute_difference_as_percent_of_the_mean_size": 14.1, "mean_absolute_difference_in_changes_between_members_as_percent_of_their_mean_size": 21.6}}}, {"quantity": "the enthalpy of the fastest path's highest saddle over the free reactants at 298 K, in kJ/mol", "methods_and_checks": ["Single points in def2-TZVPD in PySCF, on ωB97X-D3(BJ) structures (or in a few cases ωB97X-V's) that the learned potential OrbMol-v2 proposed, with harmonic thermal terms. Each is one reaction of free molecules in the gas, which was listed by rule, and the pair may react faster in another way. Against measurements on small molecules, ωB97M-V missed three of our five marks. Its reaction enthalpies are off by 7 kJ/mol on average (8%) in 27 cases with no transition metal, which passed, and by 20 (24%) in 14 with one, which missed. Its 16 rates of abstraction are off threefold on average, which passed. Its 12 other rates are off twentyfold, and their changes between like cases by 106%, which missed. The worst are its only two of transition metals: Ti(NMe2)4 with NH3 is ten million times too slow, for no known reason, and Fe(CO)4 with H2, which changes spin, 20,000 times too fast. Its 20 activation energies are off by 7 kJ/mol (42%), which missed. In that order CCSD(T), which lacks that Ti case, is off by 6%, 16%, elevenfold, eightfold and 21%. Four more cases have no calculated rate. Nearly all the rates are of silanes and germanes, and none is of Mo, W, Ru, Rh or Ir, nor of an exchange between centres, a silylation, an addition to an oxo or a transfer of O."], "members": [{"member": "Ir(acac)(CO)2 + H2O2 → Ir(OOH)(CO)2 + Hacac (acac is acetylacetonate, C5H7O2)", "note": "Its own record has doubts.", "ωB97M-V": 37.7, "PW6B95-D3(BJ)": 42.9, "PBE0-D3(BJ)": 34.5, "r²SCAN-D4": 26.5}, {"member": "Ir(acac)(cod) + H2O2 → Ir(OOH)(cod) + Hacac (acac is acetylacetonate, C5H7O2) (cod is 1,5-cyclooctadiene, C8H12)", "note": "Its own record has doubts.", "ωB97M-V": 35.1, "PW6B95-D3(BJ)": 40.4, "PBE0-D3(BJ)": 36.9, "r²SCAN-D4": 28.1}, {"member": "MoO2(acac)2 + H2O2 → MoO2(acac)(OOH) + Hacac (acac is acetylacetonate, C5H7O2)", "ωB97M-V": -0.1, "PW6B95-D3(BJ)": 1.8, "PBE0-D3(BJ)": -6.6, "r²SCAN-D4": -14.9}, {"member": "Ru(acac)2(CO)2 + H2O2 → Ru(acac)(OOH)(CO)2 + Hacac (acac is acetylacetonate, C5H7O2)", "note": "Its own record has doubts.", "ωB97M-V": 23.4, "PW6B95-D3(BJ)": 28.6, "PBE0-D3(BJ)": 20.9, "r²SCAN-D4": 10.0}], "agreement": {"margin": 4.0, "all methods": {"on_each_member's_sign": {"agree": 3, "disagree": 0, "too_close_to_tell": 1}, "on_each_pair's_order": {"agree": 5, "disagree": 0, "too_close_to_tell": 1}}, "PW6B95-D3(BJ) against ωB97M-V": {"on_each_member's_sign": {"agree": 3, "disagree": 0, "too_close_to_tell": 1}, "on_each_pair's_order": {"agree": 5, "disagree": 0, "too_close_to_tell": 1}, "mean_difference": 4.4, "mean_absolute_difference_as_percent_of_the_mean_size": 18.3, "mean_absolute_difference_in_changes_between_members_as_percent_of_their_mean_size": 8.2}, "PBE0-D3(BJ) against ωB97M-V": {"on_each_member's_sign": {"agree": 3, "disagree": 0, "too_close_to_tell": 1}, "on_each_pair's_order": {"agree": 5, "disagree": 0, "too_close_to_tell": 1}, "mean_difference": -2.6, "mean_absolute_difference_as_percent_of_the_mean_size": 14.5, "mean_absolute_difference_in_changes_between_members_as_percent_of_their_mean_size": 20.5}, "r²SCAN-D4 against ωB97M-V": {"on_each_member's_sign": {"agree": 3, "disagree": 0, "too_close_to_tell": 1}, "on_each_pair's_order": {"agree": 5, "disagree": 0, "too_close_to_tell": 1}, "mean_difference": -11.6, "mean_absolute_difference_as_percent_of_the_mean_size": 48.2, "mean_absolute_difference_in_changes_between_members_as_percent_of_their_mean_size": 20.5}}}]}